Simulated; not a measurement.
{"material": "P6₃/mmc Hf₂S(0001) on Fm-3m GeTe(100)", "family": "metals on semiconductors and insulators", "design": {"substrate": "GeTe Fm-3m", "film": "Hf2S", "fit": 1}, "method": "One abrupt interface between two stoichiometric slabs in vacuum, at 0 K, with the film strained to the substrate. Indices are on the axes of each space group's standard setting. Each crystal was relaxed beforehand in r²SCAN+rVV10 in VASP. The learned potential PET-MAD ranked its faces and endings, and with D3 chose the arrangement, and but for magnetic metals and some other magnets set the film's thinning and inner displacements and each slab's far face, which DFT holds as they are. r²SCAN+rVV10 in our DFT code (PAW, 480 eV, dipole correction) relaxed up to 6 Å on each side of the interface, and the same atoms of each slab alone, for up to three pairs of endings. The values are those of the pair with the highest work of separation less the cost of its two cuts, which is the potential's less what the bare slabs gain in DFT. Band edges are those of the unstrained bulk crystals in HSE06, plus any spin–orbit shift from r²SCAN in VASP, lined up by the atoms' potentials in each slab's middle, and followed to the interface along any field there.", "check_against_measurements": {"summary": "The barriers were compared with published measurements on 249 pairs, whatever face was measured and with a pair's two barriers related by its measured gap, and were 0.45 eV off for electrons and 0.53 for holes (root mean square), with the largest misses on wide gaps. Their differences between two substrates under one metal beat predicting none, though for electrons only narrowly without the gaps of over 5 eV, but those between two metals on one substrate didn't: they were 0.44 eV off against 0.38, though 70% of those measured at 0.2 eV or more had the right sign. The works were compared with those of 62 pairs, mostly from liquid drops on ceramics or glass and then raised by 28% (the median by which the solid metals' calculated surface energies exceed their liquids' measured surface tensions), and were 0.76 J/m² too high on average, most of all on nitrides, SiC and diamond, and their differences were worse than predicting none (1.04 against 0.54 J/m²). The dipole is unchecked. Where two metals' barriers were calculated to differ by 0.65 eV or more, the measured difference was typically a third of that, so a ranking of metals is the calculation's, and may not hold in real contacts. The 25 electron barriers that were calculated at 0.6 eV or less, with 1.5 eV or more for holes, were 0.5 eV too low on average. About a fifth of the library was added after this comparison: most of its magnets, ordered alloys and semimetals, every crystal of over 24 atoms, and those with Pr, Nd or a noble gas. Eleven electron barriers with those metals, seven of them Cr's, were then 0.77 eV off, or 0.43 without Cr on BN, which was 2.2 eV too low. Three more were stopped unfinished.", "properties": {"electron barrier": {"bar": "missed, with an error in a change of substrate of 0.63 eV, against a bar of 0.40 and 1.31 for predicting no change", "least_change_taken_as_resolved": "0.65 eV"}, "hole barrier": {"bar": "missed, with an error in a change of substrate of 0.80 eV, against a bar of 0.40 and 1.71 for predicting no change", "least_change_taken_as_resolved": "0.8 eV"}}, "failed": {"a barrier's change between two metals on one substrate": "an error of 0.44 eV, against a bar of 0.40 and 0.38 for predicting no change", "work of separation": "an error in a change of 1.04 J/m², against a bar of 0.45 and 0.54 for predicting no change"}}, "known_limit": "Against measurements of liquid metals on crystals with a gap, this method's works of separation did worse than predicting no change. They are those of ideal, clean faces, and can be many times the measured ones, above all on diamond, SiC and nitrides. Our DFT code often warns that a k-mesh, which is shifted off Γ, lacks the crystal's symmetry. For 107 bulk crystals with that warning, the HSE06 gaps were within 0.1 eV of VASP's. Its effect on the slabs is untested.", "warnings": ["Spin–orbit coupling may close or invert GeTe's gap, which these edges don't allow for, so they may be out by a few tenths of an eV.", "Nothing tests how far the two crystals would react in time, or whether this interface could be grown. Other faces, endings or oxygen contents can give very different values."], "caution": "Some of these results are doubtful; see the notes after them.", "substrate": {"formula": "GeTe", "space_group": "Fm-3m", "lattice_lengths_A": [5.945, 5.945, 5.945], "face": "(100)", "cells_in_the_ending": 1, "outer_planes_before_relaxing": "GeTe, GeTe at 3.0 Å", "on_the_relaxed_bare_face": "each element's outermost atom lies at a depth of 0.0 Å for Te and 0.2 Å for Ge", "hse06_gap_eV": 0.28, "r2scan_rvv10_gap_without_spin_orbit_coupling_eV": 0.12, "spin_orbit_coupling_included": true, "bare_ionisation_energy_eV": 4.31, "bare_electron_affinity_eV": 4.03}, "film": {"formula": "Hf2S", "space_group": "P6_3/mmc", "lattice_lengths_A": [3.366, 3.366, 11.71], "face": "(0001)", "cells_in_the_ending": 1, "outer_planes_before_relaxing": "Hf, Hf at 2.3 Å", "on_the_relaxed_bare_face": "each element's outermost atom lies at a depth of 0.0 Å for Hf and 4.1 Å for S", "note": "The lattice lengths are the unstrained crystal's, and the bare levels the strained film's.", "bare_work_function_eV": 4.48}, "fit": "9 cells of Hf₂S(0001) on 5 of GeTe(100), with [1-100] along [001], in 88.3 Å² and 134 atoms; the film is strained by +2.0% and −1.9% in the plane and −0.2% along its normal", "values": {"electron_barrier_eV": 0.26, "hole_barrier_eV": 0.02, "work_of_separation_J_per_m2": 2.75, "shortest_distance_across_A": 2.74, "interface_dipole_eV": 0.2}, "standard_errors": {"electron_barrier_eV": 0.2, "hole_barrier_eV": 0.2, "interface_dipole_eV": 0.2}, "definitions": {"electron_barrier_eV": "The substrate's conduction edge less the Fermi level.", "hole_barrier_eV": "The Fermi level less the substrate's valence edge.", "work_of_separation_J_per_m2": "The energy to part the interface into two relaxed slabs, with the film still strained.", "shortest_distance_across_A": "The shortest distance between an atom of the substrate and one of the film.", "interface_dipole_eV": "How far joining raises the film's levels against the substrate's, from where a common vacuum level puts them.", "standard_errors": "Rough allowances for tied endings, a field in a slab, charge in r²SCAN's bands or a semimetal's gap on the k-mesh. They aren't statistical, and leave out the method's own error."}, "search": ["the learned potential PET-MAD, with D3's dispersion, relaxed 32 placings of 2 pairs of endings, and has a work of separation of 2.71 J/m² for this one", "GeTe ends, before relaxing and in one cell of its face, in GeTe, GeTe at 3.0 Å", "Hf₂S ends, before relaxing and in one cell of its face, in Hf, Hf at 2.3 Å"], "other_endings": [], "bonding": "shortest distance across 2.74 Å (Hf–Ge, the film's atom first); contacts within 1.17 times their covalent radii and 0.7 Å of both atoms' shortest: Hf–Ge 14.7 per nm² at 2.74–3.18 Å, Hf–Te 17.0 per nm² at 2.92–3.43 Å", "structure": {"cell_A": [[4.204, 4.204, 0.0], [-12.611, 8.407, 0.0], [0.0, 0.0, 48.0]], "symbols": "Ge Te Ge Te Ge Te Ge Te Ge Te Ge Te Ge Te Ge Te Ge Te Ge Te Ge Te Ge Te Ge Te Ge Te Ge Te Ge Te Ge Te Ge Te Ge Te Ge Te Ge Te Ge Te Ge Te Ge Te Ge Te Ge Te Ge Te Ge Te Ge Te Ge Te Ge Te Ge Te Ge Te Ge Te Ge Te Ge Te Ge Te Ge Te Ge Te Ge Te S Hf Hf S Hf Hf S Hf Hf S Hf Hf S Hf Hf S Hf Hf S Hf Hf S Hf Hf S Hf Hf S Hf Hf S Hf Hf S Hf Hf S Hf Hf S Hf Hf S Hf Hf S Hf Hf S Hf Hf S Hf Hf", "substrate_atoms": 80, "positions_from_the_learned_potential_A": [[-6.3, 10.68, 7.54], [-8.41, 8.29, 7.37], [-8.41, 8.5, 10.2], [-6.3, 10.41, 10.32], [-6.31, 10.51, 13.35], [-8.41, 8.41, 13.35], [-8.41, 8.41, 16.32], [-6.31, 10.51, 16.32], [-6.31, 10.51, 19.29], [-8.41, 8.41, 19.29], [-8.41, 8.41, 22.26], [-6.31, 10.51, 22.26], [-6.33, 10.7, 25.09], [-8.41, 8.34, 25.17], [-8.35, 8.22, 28.54], [-6.72, 10.56, 28.47], [-2.1, 6.47, 7.54], [-4.2, 4.08, 7.37], [-4.21, 4.3, 10.2], [-2.1, 6.2, 10.32], [-2.1, 6.31, 13.35], [-4.2, 4.2, 13.35], [-4.2, 4.2, 16.32], [-2.1, 6.31, 16.32], [-2.1, 6.31, 19.29], [-4.2, 4.2, 19.29], [-4.2, 4.2, 22.26], [-2.1, 6.31, 22.26], [-2.08, 6.53, 25.09], [-4.18, 4.18, 25.18], [-4.11, 4.38, 28.57], [-2.17, 6.34, 28.48], [-6.3, 6.47, 7.54], [-4.2, 8.29, 7.37], [-4.21, 8.5, 10.2], [-6.3, 6.2, 10.32], [-6.31, 6.31, 13.35], [-4.2, 8.41, 13.35], [-4.2, 8.41, 16.32], [-6.31, 6.31, 16.32], [-6.31, 6.31, 19.29], [-4.2, 8.41, 19.29], [-4.2, 8.41, 22.26], [-6.31, 6.31, 22.26], [-6.27, 6.51, 25.07], [-4.19, 8.39, 25.16], [-4.3, 8.64, 28.62], [-6.07, 6.56, 28.37], [2.1, 2.27, 7.54], [-8.41, 12.49, 7.37], [-0.0, 0.09, 10.2], [-10.51, 10.41, 10.32], [2.1, 2.1, 13.35], [0.0, 0.0, 13.35], [0.0, 0.0, 16.32], [2.1, 2.1, 16.32], [2.1, 2.1, 19.29], [0.0, 0.0, 19.29], [0.0, 0.0, 22.26], [2.1, 2.1, 22.26], [2.1, 2.3, 25.08], [-8.43, 12.57, 25.16], [3.92, 4.37, 28.55], [-10.55, 10.18, 28.46], [-2.1, 2.27, 7.54], [0.0, 4.08, 7.37], [-0.0, 4.3, 10.2], [-2.1, 2.0, 10.32], [-2.1, 2.1, 13.35], [0.0, 4.2, 13.35], [0.0, 4.2, 16.32], [-2.1, 2.1, 16.32], [-2.1, 2.1, 19.29], [0.0, 4.2, 19.29], [0.0, 4.2, 22.26], [-2.1, 2.1, 22.26], [-2.07, 2.32, 25.08], [0.02, 4.18, 25.17], [0.14, 4.23, 28.63], [-1.92, 2.43, 28.37], [-2.39, 6.13, 40.63], [-1.0, 7.51, 39.1], [-2.89, 7.96, 36.69], [-2.43, 6.08, 34.92], [-2.89, 7.97, 33.17], [-0.96, 7.56, 30.88], [-4.72, 8.47, 40.63], [-7.54, 5.65, 39.1], [-5.23, 10.3, 36.69], [-4.78, 8.41, 34.91], [-5.26, 10.3, 33.13], [-7.54, 5.72, 30.83], [-5.66, 5.2, 40.63], [-4.27, 6.58, 39.1], [-6.16, 7.03, 36.69], [-5.71, 5.14, 34.92], [-6.13, 7.0, 33.16], [-4.21, 6.62, 30.78], [-7.06, 10.8, 40.63], [-9.88, 7.98, 39.1], [-11.76, 8.43, 36.69], [-7.12, 10.74, 34.89], [-11.8, 8.44, 33.13], [-9.94, 8.01, 30.75], [-7.99, 7.53, 40.63], [-6.61, 8.92, 39.1], [-8.5, 9.36, 36.69], [-8.05, 7.46, 34.9], [-8.49, 9.33, 33.13], [-6.55, 8.81, 30.78], [3.22, 4.73, 40.63], [0.4, 1.91, 39.1], [-1.49, 2.36, 36.69], [3.16, 4.67, 34.9], [-1.51, 2.38, 33.16], [0.31, 1.99, 30.78], [-10.33, 9.87, 40.63], [-8.94, 11.25, 39.1], [1.78, 3.29, 36.69], [-10.38, 9.8, 34.89], [1.79, 3.26, 33.13], [-8.91, 11.19, 30.75], [-3.32, 2.86, 40.63], [-1.94, 4.24, 39.1], [-3.82, 4.69, 36.69], [-3.38, 2.8, 34.92], [-3.8, 4.71, 33.19], [-1.91, 4.31, 30.77], [-0.05, 3.8, 40.63], [1.33, 5.18, 39.1], [-0.56, 5.63, 36.69], [-0.1, 3.73, 34.91], [-0.54, 5.62, 33.16], [1.42, 5.19, 30.83]], "relaxed_positions_A": [[-6.3, 10.68, 7.54], [-8.41, 8.29, 7.37], [-8.41, 8.5, 10.2], [-6.3, 10.41, 10.32], [-6.31, 10.51, 13.35], [-8.41, 8.41, 13.35], [-8.41, 8.41, 16.32], [-6.31, 10.51, 16.32], [-6.31, 10.51, 19.29], [-8.41, 8.41, 19.29], [-8.41, 8.41, 22.26], [-6.31, 10.51, 22.26], [-6.32, 10.73, 25.08], [-8.41, 8.4, 25.16], [-8.31, 8.29, 28.6], [-6.53, 10.55, 28.5], [-2.1, 6.47, 7.54], [-4.2, 4.08, 7.37], [-4.21, 4.3, 10.2], [-2.1, 6.2, 10.32], [-2.1, 6.31, 13.35], [-4.2, 4.2, 13.35], [-4.2, 4.2, 16.32], [-2.1, 6.31, 16.32], [-2.1, 6.31, 19.29], [-4.2, 4.2, 19.29], [-4.2, 4.2, 22.26], [-2.1, 6.31, 22.26], [-2.1, 6.55, 25.07], [-4.21, 4.2, 25.18], [-4.09, 4.4, 28.61], [-2.15, 6.35, 28.48], [-6.3, 6.47, 7.54], [-4.2, 8.29, 7.37], [-4.21, 8.5, 10.2], [-6.3, 6.2, 10.32], [-6.31, 6.31, 13.35], [-4.2, 8.41, 13.35], [-4.2, 8.41, 16.32], [-6.31, 6.31, 16.32], [-6.31, 6.31, 19.29], [-4.2, 8.41, 19.29], [-4.2, 8.41, 22.26], [-6.31, 6.31, 22.26], [-6.31, 6.54, 25.07], [-4.19, 8.42, 25.14], [-4.31, 8.55, 28.61], [-6.14, 6.46, 28.4], [2.1, 2.27, 7.54], [-8.41, 12.49, 7.37], [-0.0, 0.09, 10.2], [-10.51, 10.41, 10.32], [2.1, 2.1, 13.35], [0.0, 0.0, 13.35], [0.0, 0.0, 16.32], [2.1, 2.1, 16.32], [2.1, 2.1, 19.29], [0.0, 0.0, 19.29], [0.0, 0.0, 22.26], [2.1, 2.1, 22.26], [2.1, 2.33, 25.07], [-8.42, 12.61, 25.16], [3.99, 4.38, 28.59], [-10.56, 10.37, 28.49], [-2.1, 2.27, 7.54], [0.0, 4.08, 7.37], [-0.0, 4.3, 10.2], [-2.1, 2.0, 10.32], [-2.1, 2.1, 13.35], [0.0, 4.2, 13.35], [0.0, 4.2, 16.32], [-2.1, 2.1, 16.32], [-2.1, 2.1, 19.29], [0.0, 4.2, 19.29], [0.0, 4.2, 22.26], [-2.1, 2.1, 22.26], [-2.1, 2.33, 25.08], [0.01, 4.21, 25.14], [0.06, 4.19, 28.62], [-2.03, 2.35, 28.4], [-2.38, 6.14, 40.65], [-1.0, 7.52, 39.11], [-2.89, 7.96, 36.7], [-2.43, 6.08, 34.94], [-2.89, 7.97, 33.18], [-0.98, 7.53, 30.87], [-4.72, 8.47, 40.65], [-7.54, 5.65, 39.11], [-5.22, 10.3, 36.7], [-4.77, 8.41, 34.94], [-5.24, 10.32, 33.19], [-7.59, 5.72, 30.86], [-5.65, 5.2, 40.65], [-4.27, 6.58, 39.11], [-6.16, 7.03, 36.7], [-5.7, 5.14, 34.95], [-6.13, 7.01, 33.2], [-4.23, 6.6, 30.8], [-7.05, 10.81, 40.65], [-9.87, 7.98, 39.11], [-11.76, 8.43, 36.7], [-7.12, 10.75, 34.94], [-11.78, 8.44, 33.19], [-9.92, 8.05, 30.82], [-7.99, 7.54, 40.65], [-6.61, 8.92, 39.11], [-8.49, 9.36, 36.7], [-8.04, 7.47, 34.95], [-8.48, 9.35, 33.2], [-6.55, 8.83, 30.85], [3.22, 4.73, 40.65], [0.4, 1.91, 39.11], [-1.49, 2.36, 36.7], [3.16, 4.68, 34.95], [-1.5, 2.38, 33.2], [0.31, 1.97, 30.85], [-10.32, 9.87, 40.65], [-8.94, 11.25, 39.11], [1.78, 3.29, 36.7], [-10.38, 9.81, 34.95], [1.8, 3.27, 33.19], [-8.88, 11.2, 30.82], [-3.32, 2.87, 40.65], [-1.93, 4.25, 39.11], [-3.82, 4.69, 36.7], [-3.38, 2.81, 34.95], [-3.81, 4.7, 33.2], [-1.92, 4.28, 30.8], [-0.05, 3.8, 40.65], [1.33, 5.18, 39.11], [-0.55, 5.63, 36.7], [-0.1, 3.74, 34.94], [-0.54, 5.62, 33.18], [1.41, 5.13, 30.86]], "largest_force_eV_per_A": 0.071}, "notes_on_the_results": {"warnings": ["The Fermi level has reached r²SCAN's own valence band, whose carriers hold it back, so the barriers are less sure. The edges are read just behind the relaxed atoms."]}, "run_times": ["structure search with the learned potential PET-MAD and D3 (134 atoms): 125 s on 16 vCPUs (Intel Xeon).", "r²SCAN+rVV10 potentials and edges of a bulk crystal in our DFT code (2 atoms): 3 s on 16 vCPUs (AMD EPYC).", "HSE06 band edges of a bulk crystal in our DFT code (2 atoms): 5 s on 16 vCPUs (AMD EPYC).", "r²SCAN+rVV10 relaxation of a slab in our DFT code, 3 runs (54 to 134 atoms): 199 to 883 s each on 16 vCPUs (Intel Xeon).", "r²SCAN+rVV10 single point of a slab in our DFT code, 3 runs (54 to 134 atoms): 69 to 503 s each on 16 vCPUs (AMD EPYC, Intel Xeon)."]}